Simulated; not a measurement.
{"formula": "Sc3Sn4", "space_group": "Cmcm", "property": "Bader charges", "method": {"name": "r²SCAN, with Bader's analysis of the density", "program": "our DFT code", "known_error": "In our tests on over 100 crystals, our DFT code's and VASP's mean charges of an element differed by 0.01 e in the median, and by about 0.3 e at most, in perchlorates, where our DFT code's match a calculation with all the electrons."}, "notes": ["Sites are numbered by element in the order of the structure's list, and are given only where an element's atoms differ by 0.05 e or more.", "A Bader charge is not an oxidation state: in a salt it's usually smaller, and in an alloy it also counts how the atoms share the space.", "Our own script averages the atoms' charges, and gives any maximum of the density on a bond between two like atoms of a non-metal or metalloid to those atoms.", "Electrons between the atoms, as in an electride, count as an atom's unless the density has a maximum there.", "The values leave out spin–orbit coupling."], "structure": {"cell": {"a": 4.156, "b": 10.904, "c": 14.966}, "sites": [["Sc", "4c", 0, 0.0859, 0.25], ["Sc", "8f", 0, 0.3449, 0.0976], ["Sn", "4a", 0, 0, 0], ["Sn", "4c", 0, 0.8206, 0.25], ["Sn", "8f", 0, 0.362, 0.6089]], "relaxed_in": "r²SCAN", "starting_structure": "a guess, made by putting other elements into a structure that a learned potential had relaxed, and scaling its cell"}, "values": {"mean_charges_e": {"Sc": 1.46, "Sn": -1.1}, "charges_of_unlike_sites_e": {"Sn1": -0.64, "Sn2": -1.21, "Sn3": -1.27}, "mean_basin_volumes_Å3": {"Sc": 13.3, "Sn": 32.4}}, "ground_state": {"method": "r²SCAN", "program": "our DFT code", "energy_above_hull_meV_per_atom": 73, "magnetic_order": "none"}, "run_times": {"this_property": ["Our DFT code, r²SCAN single point with Bader charges (14 atoms, 288 k-points): 17 s on 16 vCPUs (AMD EPYC)."]}}